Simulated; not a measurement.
{"formula": "GdY3Ag4", "space_group": "P4/mmm", "property": "magnetic ground state among collinear orders", "method": {"name": "r²SCAN", "program": "dft", "known_error": "On compounds whose moments are Gd's in our tests, it told rightly whether a magnet has a net moment or is an antiferromagnet in 74 of 88, and gave a net moment to 14 of the 68 antiferromagnets. Its competing phases and elements may have used any of our builds. Put on one zero, their energies agreed within 0.13 meV per atom in nine of ten, but about one magnetic run in fifty ended in another state."}, "notes": ["The moments are spins alone, and a site's is that within a sphere whose radius is about 0.4 of its atom's shortest bond.", "A label such as Y2 counts that element's sites, in the structure's order.", "r²SCAN can choose the wrong magnetic order in a metal."], "caution": "Some of these results are doubtful; see the notes after them.", "structure": {"cell": {"a": 3.638, "c": 14.496}, "sites": [["Gd", "1a", 0, 0, 0], ["Y", "1b", 0, 0, 0.5], ["Y", "2g", 0, 0, 0.2508], ["Ag", "2h", 0.5, 0.5, 0.1275], ["Ag", "2h", 0.5, 0.5, 0.3754]], "relaxed_in": "r²SCAN", "starting_structure": "a guess, made by putting other elements into another crystal's structure, and relaxing or resizing it with learned potentials"}, "values": {"magnetic_order": "antiferromagnetic", "kind_of_order_is_decided_in_this_method": true, "net_moment_μB_per_formula_unit": 0.0, "site_moments_μB": {"Gd": [7.22, -7.22], "Y2": [0.05, -0.05]}, "list_of_orders": [{"order": "spins opposed in 3/4 of the Gd–Gd pairs at 3.63 Å and all at 14.56 Å", "energy_meV_per_magnetic_atom": -22}, {"order": "the ground state's order (spins opposed in all of the Gd–Gd pairs at 3.63 Å and all at 14.56 Å)", "energy_meV_per_magnetic_atom": -21}, {"order": "spins opposed in half of the Gd–Gd pairs at 3.63 Å and none at 14.56 Å", "energy_meV_per_magnetic_atom": -21}, {"order": "spins opposed in all of the Gd–Gd pairs at 3.63 Å and none at 14.56 Å", "energy_meV_per_magnetic_atom": -19.1}, {"order": "parallel spins", "energy_meV_per_magnetic_atom": 0}]}, "ground_state": {"method": "r²SCAN", "program": "dft", "energy_above_hull_meV_per_atom": 1}, "notes_on_the_results": {"notes": ["By their coarse meshes of k-points, the list's energies can be several meV off.", "Spins are opposed in all of the Gd–Gd pairs at 3.64 Å and in none at 5.15 Å. The spins form alternating (111) layers, 2.5 Å apart.", "This is the lowest state found from eight collinear starts. The list's distances and energies, per Gd, are from rougher runs with fewer k-points, on the structure relaxed from parallel spins. With the two compared states relaxed and with the full k-points, this state lies 33 meV per Gd below parallel spins. The order that is lowest in the list ends 12.4 meV per Gd above this one. The list leaves out further states, from −16.5 up."]}}